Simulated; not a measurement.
{"series": "Adsorption of the compounds MCl4 on amorphous InGaZnO₄ with 6.9 OH per nm², beyond DFT", "what_changes": "the central atom M", "about": "These values are gathered from the members' own records, and the series may have further members that aren't given here. A pair of members is compared in the methods that have both. The methods disagree on it if two put it in opposite orders, each by more than any stated margin, and it's otherwise too close to tell if one is within that margin. Signs are counted likewise. A percentage is null where the mean size is within the margin. Agreement between methods doesn't show that they're right.", "quantities": [{"quantity": "adsorption energy, in eV", "methods_and_checks": ["Plane-wave PAW DFT, with one adsorbate in a periodic slab's cell. A learned potential proposed the poses, r²SCAN+rVV10 relaxed the best, and the other functionals took its lowest structure, which they relaxed again on metals and left as it was elsewhere, so another form may be lower in them. Each value is for the lowest structure found in which the adsorbate stays whole, counted from the clean slab and the free adsorbate, and is negative for binding. A member that reacted in every start, or in effect in its lowest structure, is missing. Reactions weren't searched for and no barrier was calculated, so a member with no remark on a lower product may be only metastable too. Members can also differ in their cell, as each one's coverage shows, and unlike surfaces in their slab's thickness and in how fully they're ended. The methods beyond DFT are single points on r²SCAN+rVV10's structures. The RPA takes the whole slab and PBEsol's orbitals, and rSE adds renormalised single excitations. A CCSD(T)-corrected value is RPA+rSE's on the slab, or failing that r²SCAN+rVV10's, plus CCSD(T)'s difference from it on a capped cluster."], "members": [{"member": "SiCl4", "note": "0.9 per nm²; Si bonded to the surface's O at 1.77 Å, hydrogen-bonded, reaching below the outermost atoms; counted from a metastable form of the clean slab; the search also met a lower product of a reaction, at -2.56 eV in r²SCAN+rVV10; in r²SCAN+rVV10 its class is unchecked against measurements; in RPA+rSE its class is unchecked against measurements", "RPA+rSE": -1.18, "RPA": -0.76, "r²SCAN+rVV10": -1.26, "rev-vdW-DF2": -0.86, "RPBE-D3": -0.68, "HSE06-D3": -1.27, "ωB97M-V": -1.36}, {"member": "TiCl4", "note": "0.9 per nm²; Ti bonded to the surface's O at 1.69 Å, hydrogen-bonded, with 1 In–O, 1 Zn–O and 1 O–H bonds of the slab opened; counted from a metastable form of the clean slab; in r²SCAN+rVV10 its class is unchecked against measurements; in RPA+rSE its class is unchecked against measurements", "RPA+rSE": -2.16, "RPA": -2.03, "r²SCAN+rVV10": -2.35, "rev-vdW-DF2": -1.92, "RPBE-D3": -1.94, "HSE06-D3": -2.52, "ωB97M-V": -2.41}, {"member": "HfCl4", "note": "0.9 per nm²; Hf bonded to the surface's O at 1.91 Å, hydrogen-bonded, with 1 Hf–Cl bond much stretched, with 3 Zn–O and 1 O–H bonds of the slab opened, reaching below the outermost atoms; counted from a metastable form of the clean slab; in r²SCAN+rVV10 its class is unchecked against measurements; its own record has a doubt; in RPA+rSE its class is unchecked against measurements", "RPA+rSE": -3.33, "RPA": -2.89, "r²SCAN+rVV10": -3.34, "rev-vdW-DF2": -2.81, "RPBE-D3": -2.61, "HSE06-D3": -3.43, "ωB97M-V": -3.44}], "agreement": {"margin": 0.05, "all methods": {"on_each_member's_sign": {"agree": 3, "disagree": 0}, "on_each_pair's_order": {"agree": 3, "disagree": 0}}, "RPA against RPA+rSE": {"on_each_member's_sign": {"agree": 3, "disagree": 0}, "on_each_pair's_order": {"agree": 3, "disagree": 0}, "mean_difference": 0.33, "mean_absolute_difference_as_percent_of_the_mean_size": 14.8, "mean_absolute_difference_in_changes_between_members_as_percent_of_their_mean_size": 14.4}, "r²SCAN+rVV10 against RPA+rSE": {"on_each_member's_sign": {"agree": 3, "disagree": 0}, "on_each_pair's_order": {"agree": 3, "disagree": 0}, "mean_difference": -0.0933, "mean_absolute_difference_as_percent_of_the_mean_size": 4.2, "mean_absolute_difference_in_changes_between_members_as_percent_of_their_mean_size": 8.4}, "rev-vdW-DF2 against RPA+rSE": {"on_each_member's_sign": {"agree": 3, "disagree": 0}, "on_each_pair's_order": {"agree": 3, "disagree": 0}, "mean_difference": 0.36, "mean_absolute_difference_as_percent_of_the_mean_size": 16.2, "mean_absolute_difference_in_changes_between_members_as_percent_of_their_mean_size": 13.0}, "RPBE-D3 against RPA+rSE": {"on_each_member's_sign": {"agree": 3, "disagree": 0}, "on_each_pair's_order": {"agree": 3, "disagree": 0}, "mean_difference": 0.48, "mean_absolute_difference_as_percent_of_the_mean_size": 21.6, "mean_absolute_difference_in_changes_between_members_as_percent_of_their_mean_size": 23.3}, "HSE06-D3 against RPA+rSE": {"on_each_member's_sign": {"agree": 3, "disagree": 0}, "on_each_pair's_order": {"agree": 3, "disagree": 0}, "mean_difference": -0.183, "mean_absolute_difference_as_percent_of_the_mean_size": 8.2, "mean_absolute_difference_in_changes_between_members_as_percent_of_their_mean_size": 12.6}, "ωB97M-V against RPA+rSE": {"on_each_member's_sign": {"agree": 3, "disagree": 0}, "on_each_pair's_order": {"agree": 3, "disagree": 0}, "mean_difference": -0.18, "mean_absolute_difference_as_percent_of_the_mean_size": 8.1, "mean_absolute_difference_in_changes_between_members_as_percent_of_their_mean_size": 6.5}}}]}